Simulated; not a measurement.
{"formula": "Gd2(SO4)3", "space_group": "R-3c", "property": "effective masses", "method": {"name": "r²SCAN without spin–orbit coupling or phonons, as the bare bands' conductivity masses, averaged over each edge's carriers at 300 K", "program": "The DFT code and BoltzTraP2 26.3.1"}, "notes": ["A carrier's mass is the harmonic mean over directions.", "The distance to the next band is the least at one k-point, among the states within 0.1 eV of the edge.", "A density-of-states mass is that of one band with both spins which would hold as many carriers.", "Spin–orbit coupling on its heavy atoms can change the masses markedly.", "The moments are held in their order, which a real crystal may have lost at 300 K. Another order, even of nearly the same energy, can halve or double a heavy mass.", "Values are capped at 50 mₑ. A heavier mass is only rough, and the interpolation's noise can make it far too light.", "The remaining notes are on the crystal's structure and ground state.", "The gap in r²SCAN is typically 20 to 30% too narrow, by our tests.", "r²SCAN can choose the wrong magnetic order, or give one to a crystal that really has none."], "caution": "Some of these results are doubtful; see the notes after them.", "structure": {"cell": {"a": 9.343, "c": 23.934}, "sites": [["Gd", "12c", 0, 0, 0.1425], ["S", "18e", 0.2835, 0, 0.25], ["O", "36f", 0.0257, 0.2062, 0.2003], ["O", "36f", 0.032, 0.2187, 0.9086]], "relaxed_in": "r²SCAN", "starting_structure": "a guess, made by putting other elements into another crystal's structure, and relaxing or resizing it with learned potentials"}, "values": {"electron_mass_mₑ": "over 50", "electron_masses_by_direction_mₑ": {"in the ab plane": "over 50", "along c": "over 50"}, "electron_density_of_states_mass_mₑ": 39, "effective_density_of_conduction_states_at_300_K_per_cm3": 6.2e+21, "conduction_bottom_at": "Γ", "distance_to_the_next_conduction_band_of_its_spin_eV": 0.0, "distance_to_the_conduction_bottom_of_the_other_spin_eV": 1.53, "hole_mass_mₑ": 14, "hole_masses_by_direction_mₑ": {"in the ab plane": 14, "along c": 12}, "hole_density_of_states_mass_mₑ": 13, "effective_density_of_valence_states_at_300_K_per_cm3": 1.1e+21, "valence_top_at": "Γ", "distance_to_the_next_valence_band_of_its_spin_eV": 0.0, "distance_to_the_valence_top_of_the_other_spin_eV": 0.02}, "ground_state": {"method": "r²SCAN", "program": "dft", "energy_above_hull_meV_per_atom": 12, "magnetic_order": "ferromagnetic", "kind_of_order_is_decided_in_this_method": false}, "notes_on_the_results": {"notes": ["Electrons, whose edge lies at Γ: 1600 mₑ in the ab plane and 1300 along c, with a harmonic mean of 1500. Their density-of-states mass, that of one band with both spins which would hold as many carriers as all their valleys do, is 39.3 mₑ. At the edge's own wavevector, the next band of its spin lies 0.01 eV higher. Among the states within 0.1 eV of the edge, that vertical distance falls to zero. The other spin's edge lies about 1.53 eV higher.", "HSE06 puts the conduction bottom in the other spin, so the electrons' masses may differ from these.", "The conduction bottom is probably gadolinium's empty 4f level, as it chiefly was in 161 of the 162 similar crystals with such heavy electrons whose edges we analysed. The electrons' masses then depend strongly on where that level falls, and in one repeat a second code's was nearly three times as heavy.", "A check of the slopes at some points suggests that the interpolation makes the electrons about 9% too heavy.", "A check of the slopes at some points suggests that the interpolation makes the holes about 8% too heavy.", "The remaining notes are on the crystal's structure and ground state.", "The crystal lies 12 meV per atom above another structure of this formula, one built by analogy with a form of Sm₂S₃O₁₂, in space group C2/c.", "The magnetic order is undecided, since the lowest states are too close to rank with confidence."], "on_the_method": {"known_error": "We have no test on magnets or on bands as narrow as its electrons' and holes', whose masses depend strongly on the functional, and whose real carriers often hop as small polarons."}}, "run_times": {"this_property": ["r²SCAN single point with band energies, 7 runs (34 atoms, 4×4×4 k-mesh, spin-polarised): from 39 s (bands at 16 k-points) to 2.6 min (bands at 160 k-points) on 16 vCPUs (Intel Xeon), summing to 12 min.", "BoltzTraP2, band interpolation and Boltzmann transport (34 atoms, 56 bands, 105 irreducible k-points): 10 s on 4 vCPUs (AMD EPYC).", "Together these used 3.1 vCPU-hours."]}}